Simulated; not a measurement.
{"title": "Ordered monolayers of R–SH (R = undec-10-enyl) on bare AlN(10-10)", "method": "Plane-wave PAW DFT in VASP 6.6.1, at 0 K with no vibrations. rev-vdW-DF2 relaxed the structures, and r²SCAN+rVV10, optB88-vdW and BEEF-vdW are single points on those. The three vdW-DFs use VASP's recommended PAW datasets at 500 eV, and r²SCAN+rVV10 harder ones at 600 eV. The single points have real-space projectors, a dipole correction and on a metal a finer mesh of k-points than the relaxations. Smearing is Gaussian, of 0.15 eV on a metal and otherwise 0.03, and energies are extrapolated to none. At each density, rigid molecules with extended chains were packed from random starts, the learned potential PET-MAD-S with D3 relaxed and varied the best of those, and DFT relaxed the lowest few. The free molecule is the lowest of up to four conformers, with its chain extended. A second search on the potential began from the lowest arrangements of the heads and their protons that it had found with ethyl tails.", "known_errors": "This kind of calculation missed our marks against measured monolayers, each of which was compared at its measured density, or else at the one with the lowest energy per molecule. For 33 layers the change of work function was off by 0.5 to 0.6 eV (69 to 87%, by the functional), mostly too negative, which is about as poor as guessing one value. Only 8 of those were measured from a clean face, and there rev-vdW-DF2 was off by 0.4 eV (56%). The tilts of 22 were off by 23° (109%), mostly too large. The thicknesses of 13 were off by 18%, and the densities of 18 by 19%, both mostly too small. The energies are unchecked. A second, harder search of 55 random layers found a packing over 0.1 eV lower for 3 of them, by up to 0.3 eV (16%). It moved their changes of work function, which depend strongly on the packing, by about 0.14 eV (12%) on average, and by up to 1.6 eV. Finer k-points moved 16 layers' energies by at most 0.02 eV (0.3% on average). The layer is a perfect crystal with at most three molecules in its cell, on a flat face. So small a cell can space the heads unevenly, which overstates a layer's crowding. A real layer has disordered chains, domains and pinholes, and may rebuild the face, as thiolates do on Cu, Ag and Au by binding adatoms. The search started from the stated form of the head, with acidic protons free to move, so another form may be lower. No barrier to forming the layer, or to its falling apart, was calculated. The energies leave out the entropy that a gas loses on binding, and any solvent, so they don't by themselves say which density forms. ", "face": {"name": "bare AlN(10-10)", "made": "The slab was cut from the bulk crystal, with 4 bilayers and a bare, relaxed back. The lowest 2 are held. It keeps the lattice constants of r²SCAN+rVV10, and was relaxed again in each layer's own cell."}, "molecule": {"formula": "C₁₁H₂₂S", "smiles": "SCCCCCCCCCC=C", "R": "undec-10-enyl"}, "equation": "R–SH → RS* + H*", "notation": "* marks what is on the face, and a negative energy is downhill from the clean face and the gas. The H* is on one of the face's anions. A tilt is from the face's normal, and the thickness runs from the clean face's highest atom to each molecule's highest, both other than H, and is averaged over the cell's molecules. The change of work function is that of the vacuum level over the face, against that under the slab. It leaves out band bending.", "layers": [{"molecules_per_nm²": 4.32, "area_per_molecule_Å²": 23.2, "molecules_in_the_cell": 2, "k_points": "2×3", "energy_of_the_equation_per_molecule_eV": {"rev-vdW-DF2": -3.77, "r²SCAN+rVV10": -3.95, "optB88-vdW": -4.18, "BEEF-vdW": -3.38}, "energy_per_area_in_rev-vdW-DF2_eV_per_nm²": -16.3, "change_of_work_function_eV": {"rev-vdW-DF2": -0.14, "r²SCAN+rVV10": -0.06, "optB88-vdW": -0.12, "BEEF-vdW": 0.0}, "tilt_of_each_tail_degrees": [40, 39], "thickness_Å": 12.7, "gauche_bonds_within_the_cell's_tails": 0, "each_molecule's_bonds_to_the_face_Å": ["S–Al 2.27", "S–Al 2.41, S–Al 2.49"], "packings_relaxed_with_the_potential": 446, "DFT's_other_packings_above_it_eV_per_molecule": [0.09, 0.22]}, {"molecules_per_nm²": 3.24, "area_per_molecule_Å²": 30.9, "molecules_in_the_cell": 1, "k_points": "3×3", "energy_of_the_equation_per_molecule_eV": {"rev-vdW-DF2": -3.83, "r²SCAN+rVV10": -3.99, "optB88-vdW": -4.2, "BEEF-vdW": -3.5}, "energy_per_area_in_rev-vdW-DF2_eV_per_nm²": -12.4, "change_of_work_function_eV": {"rev-vdW-DF2": -0.64, "r²SCAN+rVV10": -0.6, "optB88-vdW": -0.63, "BEEF-vdW": -0.55}, "tilt_of_each_tail_degrees": [53], "thickness_Å": 10.1, "gauche_bonds_within_the_cell's_tails": 0, "each_molecule's_bonds_to_the_face_Å": ["S–Al 2.46, S–Al 2.47"], "packings_relaxed_with_the_potential": 234, "DFT's_other_packings_above_it_eV_per_molecule": [0.06, 0.2]}, {"molecules_per_nm²": 2.59, "area_per_molecule_Å²": 38.6, "molecules_in_the_cell": 2, "k_points": "2×2", "energy_of_the_equation_per_molecule_eV": {"rev-vdW-DF2": -3.81, "r²SCAN+rVV10": -3.98, "optB88-vdW": -4.17, "BEEF-vdW": -3.47}, "energy_per_area_in_rev-vdW-DF2_eV_per_nm²": -9.9, "change_of_work_function_eV": {"rev-vdW-DF2": -0.57, "r²SCAN+rVV10": -0.54, "optB88-vdW": -0.57, "BEEF-vdW": -0.49}, "tilt_of_each_tail_degrees": [62, 63], "thickness_Å": 8.4, "gauche_bonds_within_the_cell's_tails": 0, "each_molecule's_bonds_to_the_face_Å": ["S–Al 2.45, S–Al 2.49", "S–Al 2.34, S–Al 2.70"], "packings_relaxed_with_the_potential": 457, "DFT's_other_packings_above_it_eV_per_molecule": [0.05, 0.16]}], "between_the_densities": {"molecules_per_nm²_with_the_lowest_energy_per_molecule": {"rev-vdW-DF2": 3.24, "r²SCAN+rVV10": 3.24, "optB88-vdW": 3.24, "BEEF-vdW": 3.24}, "one_density_is_within_0.05_eV_of_the_lowest_in_every_method": true, "energy_of_each_added_molecule_eV": {"from 2.59 to 3.24 per nm²": {"rev-vdW-DF2": -3.9, "r²SCAN+rVV10": -4.0, "optB88-vdW": -4.3, "BEEF-vdW": -3.7}, "from 3.24 to 4.32 per nm²": {"rev-vdW-DF2": -3.6, "r²SCAN+rVV10": -3.8, "optB88-vdW": -4.1, "BEEF-vdW": -3.0}}, "note": "An added molecule's energy is a small difference between two layers, which magnifies their errors several times."}, "structure_of_one_layer": {"molecules_per_nm²": 4.32, "cell_Å": [[-7.818, 1.462, 0.0], [-0.395, -5.849, 0.0], [0.0, 0.0, 42.0]], "atoms_Å": ["Al -1.43 -0.61 1.20 held", "N -2.65 -4.92 1.00 held", "Al -1.56 -3.67 1.76 held", "N -2.45 -2.00 1.84 held", "Al -0.40 -5.83 3.68 held", "N -1.29 -4.17 3.64 held", "Al -0.20 -2.92 4.51 held", "N -1.09 -1.24 4.53 held", "Al -6.86 -3.64 6.35", "N -7.75 -1.97 6.36", "Al -1.57 -3.66 7.27", "N -2.45 -1.98 7.23", "Al -7.83 1.49 9.06", "N -1.31 -4.17 9.14", "Al -0.18 -2.89 10.00", "N -3.83 -2.69 9.90", "Al -6.91 -3.54 1.20 held", "N -7.73 -1.99 1.00 held", "Al -6.64 -0.75 1.76 held", "N -7.53 0.93 1.84 held", "Al -5.49 -2.90 3.68 held", "N -6.37 -1.24 3.64 held", "Al -5.28 0.00 4.51 held", "N -6.57 -4.17 4.53 held", "Al -4.11 -2.18 6.35", "N -5.02 -0.51 6.32", "Al -6.64 -0.73 7.26", "N -7.55 0.96 7.27", "Al -5.44 -2.90 9.06", "N -6.36 -1.23 9.09", "Al -5.18 -0.01 9.96", "N -1.11 -1.25 9.91", "Al -4.17 -2.07 1.20 held", "N -4.99 -0.53 1.00 held", "Al -3.90 0.72 1.76 held", "N -5.19 -3.46 1.84 held", "Al -2.75 -1.44 3.68 held", "N -3.64 0.22 3.64 held", "Al -2.94 -4.38 4.51 held", "N -3.83 -2.71 4.53 held", "Al -1.37 -0.72 6.34", "N -2.65 -4.89 6.32", "Al -4.31 -5.10 7.18", "N -5.22 -3.43 7.24", "Al -2.79 -1.48 9.03", "N -3.62 0.20 8.93", "Al -3.07 -4.33 9.90", "N -6.55 -4.21 9.92", "S -7.38 -1.71 12.16", "C -8.81 -1.00 13.09", "C -8.52 0.37 13.70", "C -7.56 0.35 14.89", "C -7.44 1.71 15.57", "C -6.62 1.69 16.87", "C -6.56 3.06 17.56", "C -5.79 3.04 18.88", "C -5.78 4.40 19.59", "C -5.05 4.38 20.94", "C -5.31 5.61 21.76", "C -4.38 6.40 22.30", "H -9.69 -0.96 12.43", "H -9.03 -1.72 13.89", "H -8.14 1.07 12.93", "H -9.49 0.79 14.04", "H -7.94 -0.39 15.63", "H -6.57 -0.01 14.57", "H -7.00 2.44 14.86", "H -8.46 2.09 15.80", "H -5.60 1.34 16.66", "H -7.07 0.95 17.56", "H -6.11 3.80 16.88", "H -7.60 3.41 17.75", "H -6.23 2.28 19.56", "H -4.75 2.71 18.70", "H -6.83 4.73 19.76", "H -5.33 5.17 18.93", "H -5.39 3.49 21.50", "H -3.96 4.25 20.79", "H -6.37 5.83 21.93", "H -3.31 6.20 22.17", "H -4.65 7.26 22.91", "S -3.71 0.33 11.84", "C -4.37 1.71 12.86", "C -3.66 1.77 14.21", "C -3.75 3.15 14.87", "C -2.97 3.20 16.18", "C -2.90 4.58 16.82", "C -2.10 4.59 18.13", "C -2.00 5.98 18.75", "C -1.16 6.02 20.03", "C -1.04 7.44 20.60", "C -0.23 7.52 21.86", "C -0.60 8.17 22.97", "H -4.22 2.64 12.28", "H -5.45 1.55 12.99", "H -4.06 0.99 14.88", "H -2.59 1.53 14.07", "H -3.37 3.91 14.17", "H -4.81 3.41 15.05", "H -3.40 2.47 16.90", "H -1.93 2.84 15.99", "H -3.93 4.95 17.01", "H -2.45 5.29 16.11", "H -2.56 3.89 18.85", "H -1.08 4.21 17.93", "H -1.56 6.68 18.02", "H -3.02 6.36 18.97", "H -0.15 5.62 19.83", "H -1.60 5.35 20.79", "H -0.57 8.07 19.82", "H -2.05 7.86 20.77", "H 0.73 7.00 21.84", "H -1.56 8.70 23.03", "H 0.04 8.20 23.85", "H -6.70 -3.88 10.89", "H -1.31 -0.94 10.87"]}, "run_times": ["rev-vdW-DF2 relaxation of a molecule in VASP, with the learned potential PET-MAD-S choosing the steps, 4 runs (34 atoms): 273 to 756 s each on 32 vCPUs (AMD EPYC).", "single points of a molecule in VASP, in rev-vdW-DF2, optB88-vdW, BEEF-vdW (34 atoms): 406 s on 32 vCPUs (AMD EPYC).", "single points of a molecule in VASP, in r²SCAN+rVV10 (34 atoms): 473 s on 32 vCPUs (Intel Xeon).", "search over packings with the learned potential PET-MAD-S and D3, 12 runs (66 to 148 atoms): 294 to 1,394 s each on 32 vCPUs (AMD EPYC, Intel Xeon).", "rev-vdW-DF2 relaxation in VASP, with the learned potential PET-MAD-S choosing the steps, 12 runs (66 to 148 atoms): 227 to 1,226 s each on 32 vCPUs (AMD EPYC, Intel Xeon).", "rev-vdW-DF2 relaxation in VASP, with the learned potential PET-MAD-S choosing the steps, 6 runs (32 to 48 atoms): 236 to 612 s each on 16 vCPUs (AMD EPYC).", "single points in VASP, in rev-vdW-DF2, optB88-vdW, BEEF-vdW, 4 runs (66 to 148 atoms): 206 to 1,350 s each on 32 vCPUs (AMD EPYC, Intel Xeon).", "single points in VASP, in r²SCAN+rVV10, 6 runs (32 to 148 atoms): 361 to 2,212 s each on 32 vCPUs (AMD EPYC).", "single points in VASP, in rev-vdW-DF2, with spin, 3 runs (66 to 148 atoms): 138 to 888 s each on 32 vCPUs (AMD EPYC, Intel Xeon).", "single points in VASP, in rev-vdW-DF2, optB88-vdW, BEEF-vdW, 2 runs (32 to 48 atoms): 265 to 610 s each on 16 vCPUs (AMD EPYC).", "search over packings with the learned potential PET-MAD-S and D3, 6 runs (41 to 66 atoms): 119 to 429 s each on 16 vCPUs (AMD EPYC, Intel Xeon)."]}